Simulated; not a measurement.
{"series": "Mo clusters on Ru(0001), with a full layer of H in fcc hollows", "what_changes": "the number of atoms", "about": "These values are gathered from the members' own records, and the series may have further members that aren't given here. A pair of members is compared in the methods that have both. The methods disagree on it if two put it in opposite orders, each by more than any stated margin, and it's otherwise too close to tell if one is within that margin. Signs are counted likewise. A percentage is null where the mean size is within the margin. Agreement between methods doesn't show that they're right.", "quantities": [{"quantity": "energy per atom over the bulk metal, in eV", "methods_and_checks": ["Slab DFT in our DFT code, on the lowest flat and heaped clusters that a search with learned potentials and DFT found. Each semilocal method relaxed those, and any hybrid's or VASP's values are single points. A positive binding is a gain. One that breaks or much stretches a bond of the slab counts as reacted, and is used only where no other was found, or where most clusters react. A cluster is heaped if an atom sits on top of others, or stands over 1.2 Å above one and clearly further from the slab, so an upright one counts. Any other is called flat, and can be tilted, puckered or even three-dimensional. Either may be a saddle. This method missed our own marks against measurements. In r²SCAN+rVV10, dimers' binding on metals had a median error of 47% (0.09 eV; always guessing the measured median gives 34%), too strong in 6 of 14, with the right sign in 10 of 11 changes over 0.1 eV. Lone atoms' binding, nearly all on metals, had a median error of 26% (0.53 eV; always guessing the measured median gives 15%), too strong in 21 of 26, with the right sign in 48 of 62 changes over 0.1 eV. Whether the flat cluster of six is the lower gave the observed wetting in 50 of 59 pairs, and wrongly said 'wets' in 9 and 'does not wet' in 0, while guessing that metals alone are wetted gets 50. No nitride, silica or passivated face was among these. The search can miss a form's lowest cluster, and the slab, its mesh or a sheet's cell can be too small. A search of twice the effort from another seed, on 25 random pairs whose surface mostly stays intact, ended over 0.1 eV lower for 8 of 129 structures and as much higher for 1 (by at most 1.2 eV, or 11% of that one's binding against free atoms). It found 6 forms that the first hadn't, and missed 3. With a denser mesh (and a metal one layer thicker) or a wider sheet, the binding per atom of 12 clusters of four against free atoms moved by at most 0.09 eV (2%). Heaped less flat moved by at most 0.11 eV (10% of its mean size), but for one case whose new search missed the lowest heap, by 2.0 eV."], "members": [{"member": "2 atoms", "note": "The surface reacts, and a lower structure may well have been missed.", "r²SCAN+rVV10": 1.78, "RPBE": 1.63, "PBEsol": 1.86}, {"member": "3 atoms", "note": "The surface reacts, and a lower structure may well have been missed.", "r²SCAN+rVV10": 0.98, "RPBE": 0.84, "PBEsol": 1.08}], "agreement": {"margin": 0.04, "all methods": {"on_each_member's_sign": {"agree": 2, "disagree": 0}, "on_each_pair's_order": {"agree": 1, "disagree": 0}}, "RPBE against r²SCAN+rVV10": {"on_each_member's_sign": {"agree": 2, "disagree": 0}, "on_each_pair's_order": {"agree": 1, "disagree": 0}, "mean_difference": -0.145, "mean_absolute_difference_as_percent_of_the_mean_size": 10.5, "mean_absolute_difference_in_changes_between_members_as_percent_of_their_mean_size": 1.3}, "PBEsol against r²SCAN+rVV10": {"on_each_member's_sign": {"agree": 2, "disagree": 0}, "on_each_pair's_order": {"agree": 1, "disagree": 0}, "mean_difference": 0.09, "mean_absolute_difference_as_percent_of_the_mean_size": 6.5, "mean_absolute_difference_in_changes_between_members_as_percent_of_their_mean_size": 2.5}}}]}